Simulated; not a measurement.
{"material": "amorphous Si₂₀Te₇₀.₄Se₉.₆", "family": "chalcogenide glasses", "design": {"Ge": 0, "As": 0, "Sb": 0, "Si": 20, "Ga": 0, "chalcogens": {"Te": 88, "Se": 12}}, "nominal_atomic_percent": {"Si": 20, "Te": 70.4, "Se": 9.6}, "method": "One small cell of this glass, which a learned potential quenched from the melt. r²SCAN-D3 in the DFT code relaxed the atoms without spin, in a cell whose volume the potential had set, and HSE06 was run on the result. A gap lies between a cell's highest filled and lowest empty levels at Γ. The gap without tail states leaves about four orbitals per hundred atoms out of each band. The formation energy is from the elements' crystals, with no correction. The quench is many orders of magnitude faster than any real melt's, and the glass has no hydrogen or pores, so a deposited film may be denser or lighter. This composition may crystallise or unmix when it is really melted. In tests r²SCAN-D3 lowered the potential's resting cells by 20 to 75 meV/atom, so the potential's structures are approximate.", "check_against_measurements": "None of these values has been checked against measurements.", "atoms_in_the_cell": {"Se": 8, "Si": 16, "Te": 57}, "shows_crystalline_order": false, "formation_energy_ev_per_atom": -0.009, "r2scan_gap_ev": 0.776, "r2scan_gap_without_tail_states_ev": 1.21, "hse06_gap_ev": 1.185, "hse06_gap_without_tail_states_ev": 1.655, "relaxation": {"converged": true, "steps": 18, "energy_change_ev": -2.17, "largest_force_left_ev_per_angstrom": 0.051}, "structure_from_the_learned_potential": {"cubic_cell_side_angstrom": 14.346, "positions_angstrom": {"Se": [[11.818, 4.182, 2.329], [5.804, 10.847, 1.776], [5.996, 6.546, 7.152], [8.379, 10.637, 13.379], [8.139, 3.279, 6.606], [1.277, 11.017, 2.427], [11.611, 12.422, 6.038], [11.287, 3.922, 8.089]], "Si": [[2.101, 8.261, 9.379], [10.317, 3.706, 6.033], [9.34, 2.795, 8.519], [4.127, 7.881, 6.947], [4.522, 12.741, 1.595], [8.022, 11.127, 1.235], [10.26, 14.281, 6.277], [9.544, 12.635, 13.453], [7.323, 7.666, 5.636], [3.318, 0.582, 13.145], [1.711, 12.601, 4.019], [2.415, 12.113, 0.775], [13.197, 8.237, 11.034], [13.678, 13.41, 6.14], [12.89, 5.935, 1.419], [13.682, 4.434, 12.289]], "Te": [[4.726, 11.551, 12.045], [13.965, 8.677, 13.395], [6.788, 6.489, 3.465], [5.541, 3.21, 4.335], [9.426, 9.746, 2.812], [8.358, 3.843, 0.864], [13.658, 7.631, 3.163], [8.853, 7.296, 1.669], [8.664, 10.52, 7.978], [4.88, 5.949, 10.578], [1.974, 7.026, 2.844], [6.116, 1.823, 10.077], [6.503, 10.057, 5.556], [10.715, 11.123, 9.824], [7.591, 2.098, 2.859], [4.071, 13.501, 3.967], [2.027, 6.599, 7.46], [12.417, 0.169, 12.036], [3.183, 1.349, 6.927], [13.789, 0.501, 8.222], [11.268, 3.852, 12.717], [3.423, 13.708, 10.922], [12.041, 1.743, 14.32], [1.281, 14.277, 0.171], [4.092, 9.681, 8.748], [5.954, 8.204, 13.879], [1.774, 4.656, 4.339], [9.006, 13.421, 1.474], [6.933, 7.61, 11.398], [5.42, 0.31, 0.202], [10.697, 8.561, 10.807], [4.59, 5.991, 0.493], [2.444, 10.464, 13.218], [0.085, 9.779, 9.461], [9.88, 0.324, 8.783], [2.633, 7.204, 11.625], [0.706, 2.615, 6.961], [6.825, 12.185, 9.214], [6.016, 3.879, 13.708], [0.62, 2.47, 11.265], [12.019, 12.094, 13.248], [9.708, 7.623, 6.426], [0.541, 5.049, 0.093], [3.33, 3.104, 2.69], [8.116, 3.706, 10.506], [8.092, 13.575, 5.138], [11.522, 7.448, 14.232], [8.61, 0.027, 12.007], [4.296, 3.276, 8.588], [3.017, 3.034, 12.598], [0.01, 0.114, 3.917], [13.618, 5.888, 10.205], [4.019, 9.002, 4.704], [6.16, 13.853, 7.099], [1.133, 11.647, 6.284], [10.722, 5.679, 4.538], [11.249, 1.741, 4.772]]}}, "structure_relaxed_by_dft": {"cubic_cell_side_angstrom": 14.346, "positions_angstrom": {"Se": [[11.715, 4.285, 2.24], [5.926, 10.903, 1.791], [5.757, 6.233, 6.863], [8.492, 10.964, 13.347], [8.128, 3.228, 6.604], [1.261, 11.083, 2.378], [11.571, 12.423, 5.842], [11.108, 3.81, 8.352]], "Si": [[2.197, 8.217, 9.34], [10.327, 3.732, 6.19], [9.182, 2.597, 8.536], [4.01, 7.734, 6.734], [4.562, 12.736, 1.466], [8.135, 11.253, 1.254], [10.206, 14.262, 6.109], [9.911, 12.714, 13.633], [7.328, 7.484, 5.73], [3.262, 0.515, 13.044], [1.675, 12.703, 3.952], [2.429, 12.081, 0.713], [13.223, 8.353, 11.044], [13.649, 13.401, 6.028], [12.885, 5.961, 1.244], [13.724, 4.449, 12.377]], "Te": [[4.36, 11.277, 11.722], [13.747, 8.777, 13.467], [7.134, 6.218, 3.625], [5.369, 3.131, 4.298], [9.562, 9.809, 2.724], [8.261, 3.679, 1.018], [13.494, 7.739, 2.933], [9.027, 7.285, 1.867], [8.537, 10.615, 8.197], [4.901, 5.875, 10.476], [1.865, 7.285, 2.946], [5.903, 1.457, 10.376], [6.51, 9.874, 5.571], [10.631, 11.294, 9.956], [7.281, 1.867, 2.864], [4.048, 13.555, 3.804], [1.895, 6.546, 7.442], [12.257, 0.453, 12.364], [3.005, 1.885, 6.602], [13.706, 0.358, 8.21], [11.333, 3.632, 12.726], [3.14, 13.605, 10.813], [12.152, 2.204, 0.577], [1.294, 14.256, 0.154], [4.18, 9.508, 8.503], [6.009, 8.534, 13.432], [1.863, 4.788, 4.211], [9.346, 13.432, 1.674], [7.161, 7.37, 11.322], [5.464, 0.155, 14.233], [10.761, 8.637, 10.634], [4.793, 6.313, 0.42], [2.434, 10.228, 13.394], [0.275, 9.851, 9.599], [9.831, 0.17, 8.592], [2.739, 7.07, 11.557], [0.469, 2.636, 7.268], [6.724, 12.317, 9.277], [6.159, 4.257, 13.668], [0.635, 2.509, 11.34], [12.3, 12.069, 13.168], [9.568, 7.424, 6.948], [0.635, 5.121, 0.103], [3.166, 3.082, 2.56], [7.901, 3.394, 10.523], [8.022, 13.262, 5.17], [11.459, 7.274, 13.951], [9.447, 0.378, 12.21], [4.291, 3.085, 8.727], [3.054, 2.987, 12.611], [0.047, 0.286, 3.947], [13.469, 5.934, 10.328], [4.059, 8.987, 4.541], [6.287, 14.056, 7.062], [1.062, 11.571, 6.105], [10.926, 5.895, 5.107], [11.246, 1.831, 4.79]]}}, "run_times": ["a learned potential's quench at 0.5 K/ps in LAMMPS, 4 melts to a run, 4 runs (399 to 401 atoms): 4,452 to 5,211 s each on 4 vCPUs (AMD EPYC).", "a learned potential's quench of 6 small cells in LAMMPS (81 atoms): 206 s on 4 vCPUs (AMD EPYC).", "r²SCAN-D3 relaxation, 6 runs (78 to 81 atoms): 217 to 892 s each on 16 vCPUs (AMD EPYC, Intel Xeon).", "r²SCAN-D3 single point, 6 runs (78 to 81 atoms): 12 to 25 s each on 16 vCPUs (AMD EPYC, Intel Xeon).", "HSE06 single point, 6 runs (78 to 81 atoms): 24 to 75 s each on 16 vCPUs (AMD EPYC, Intel Xeon)."]}